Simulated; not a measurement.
{"material": "Fm-3m Pd(111) on P-62m CaAgP(10-10)", "family": "metals on semiconductors and insulators", "design": {"substrate": "CaAgP", "film": "Pd", "fit": 1}, "method": "One abrupt interface between two stoichiometric slabs in vacuum, at 0 K, with the film strained to the substrate. Indices are on the axes of each space group's standard setting. Each crystal was relaxed beforehand in r²SCAN+rVV10 in VASP. The learned potential PET-MAD ranked its faces and endings, and with D3 chose the arrangement, and but for magnetic metals and some other magnets set the film's thinning and inner displacements and each slab's far face, which DFT holds as they are. r²SCAN+rVV10 in our DFT code (PAW, 480 eV, dipole correction) relaxed up to 6 Å on each side of the interface, and the same atoms of each slab alone, for up to three pairs of endings. The values are those of the pair with the highest work of separation less the cost of its two cuts, which is the potential's less what the bare slabs gain in DFT. Band edges are those of the unstrained bulk crystals in HSE06, plus any spin–orbit shift from r²SCAN in VASP, lined up by the atoms' potentials in each slab's middle, and followed to the interface along any field there.", "check_against_measurements": {"summary": "The barriers were compared with published measurements on 249 pairs, whatever face was measured and with a pair's two barriers related by its measured gap, and were 0.45 eV off for electrons and 0.53 for holes (root mean square), with the largest misses on wide gaps. Their differences between two substrates under one metal beat predicting none, though for electrons only narrowly without the gaps of over 5 eV, but those between two metals on one substrate didn't: they were 0.44 eV off against 0.38, though 70% of those measured at 0.2 eV or more had the right sign. The works were compared with those of 62 pairs, mostly from liquid drops on ceramics or glass and then raised by 28% (the median by which the solid metals' calculated surface energies exceed their liquids' measured surface tensions), and were 0.76 J/m² too high on average, most of all on nitrides, SiC and diamond, and their differences were worse than predicting none (1.04 against 0.54 J/m²). The dipole is unchecked. Where two metals' barriers were calculated to differ by 0.65 eV or more, the measured difference was typically a third of that, so a ranking of metals is the calculation's, and may not hold in real contacts. The 25 electron barriers that were calculated at 0.6 eV or less, with 1.5 eV or more for holes, were 0.5 eV too low on average. About a fifth of the library was added after this comparison: most of its magnets, ordered alloys and semimetals, every crystal of over 24 atoms, and those with Pr, Nd or a noble gas. Eleven electron barriers with those metals, seven of them Cr's, were then 0.77 eV off, or 0.43 without Cr on BN, which was 2.2 eV too low. Three more were stopped unfinished.", "properties": {"electron barrier": {"bar": "missed, with an error in a change of substrate of 0.63 eV, against a bar of 0.40 and 1.31 for predicting no change", "least_change_taken_as_resolved": "0.65 eV"}, "hole barrier": {"bar": "missed, with an error in a change of substrate of 0.80 eV, against a bar of 0.40 and 1.71 for predicting no change", "least_change_taken_as_resolved": "0.8 eV"}}, "failed": {"a barrier's change between two metals on one substrate": "an error of 0.44 eV, against a bar of 0.40 and 0.38 for predicting no change", "work of separation": "an error in a change of 1.04 J/m², against a bar of 0.45 and 0.54 for predicting no change"}}, "known_limit": "Against measurements of liquid metals on crystals with a gap, this method's works of separation did worse than predicting no change. They are those of ideal, clean faces, and can be many times the measured ones, above all on diamond, SiC and nitrides.", "warnings": ["Nothing tests how far the two crystals would react in time, or whether this interface could be grown. Other faces, endings or oxygen contents can give very different values."], "caution": "Some of these results are doubtful; see the notes after them.", "substrate": {"formula": "CaAgP", "space_group": "P-62m", "lattice_lengths_A": [7.004, 7.004, 4.173], "face": "(10-10)", "cells_in_the_ending": 1, "outer_planes_before_relaxing": "Ag, P at 0.5 Å, Ca at 1.0 Å, Ca at 2.0 Å", "on_the_relaxed_bare_face": "each element's outermost atom lies at a depth of 0.0 Å for Ag, 0.3 Å for P and 0.5 Å for Ca", "hse06_gap_eV": 0.14, "r2scan_rvv10_gap_without_spin_orbit_coupling_eV": 0.08, "spin_orbit_coupling_included": true, "bare_ionisation_energy_eV": 3.72, "bare_electron_affinity_eV": 3.58}, "film": {"formula": "Pd", "space_group": "Fm-3m", "lattice_lengths_A": [3.897, 3.897, 3.897], "face": "(111)", "cells_in_the_ending": 1, "outer_planes_before_relaxing": "Pd, Pd at 2.3 Å", "note": "The lattice lengths are the unstrained crystal's, and the bare levels the strained film's.", "bare_work_function_eV": 5.35}, "fit": "9 cells of Pd(111) on 2 of CaAgP(10-10), with [10-1] along [1-213], in 58.5 Å² and 126 atoms; the film is strained by +0.9% and −2.2% in the plane and +0.8% along its normal", "values": {"electron_barrier_eV": 0.01, "hole_barrier_eV": 0.13, "work_of_separation_J_per_m2": 2.9, "shortest_distance_across_A": 2.31, "interface_dipole_eV": 1.76}, "standard_errors": {"work_of_separation_J_per_m2": 0.04, "electron_barrier_eV": 0.2, "hole_barrier_eV": 0.2, "interface_dipole_eV": 0.29}, "definitions": {"electron_barrier_eV": "The substrate's conduction edge less the Fermi level.", "hole_barrier_eV": "The Fermi level less the substrate's valence edge.", "work_of_separation_J_per_m2": "The energy to part the interface into two relaxed slabs, with the film still strained.", "shortest_distance_across_A": "The shortest distance between an atom of the substrate and one of the film.", "interface_dipole_eV": "How far joining raises the film's levels against the substrate's, from where a common vacuum level puts them.", "standard_errors": "Rough allowances for tied endings, a field in a slab, charge in r²SCAN's bands or a semimetal's gap on the k-mesh. They aren't statistical, and leave out the method's own error."}, "search": ["the learned potential PET-MAD, with D3's dispersion, relaxed 48 placings of 3 pairs of endings, and has a work of separation of 3.11 J/m² for this one", "CaAgP ends, before relaxing and in one cell of its face, in Ag, P at 0.5 Å, Ca at 1.0 Å, Ca at 2.0 Å"], "other_endings": ["in the same DFT with CaAgP ending in CaAgP, Ag at 1.5 Å, P at 2.0 Å, Ca at 2.5 Å, which ranks 0.08 J/m² behind: electron barrier 0.03 eV, hole barrier 0.11 eV, dipole +2.19 eV and work of separation 2.81 J/m², with a bare ionisation energy of 3.27 eV for CaAgP and Pd–P nearest across (its joined cell's furthest atom, of P, moved 0.63 Å; less sure, for charge in r²SCAN's own bands)", "in the same DFT with CaAgP ending in Ca, P at 0.5 Å, Ag at 1.0 Å, CaAgP at 2.5 Å, which ranks 0.40 J/m² behind: electron barrier 0.11 eV, hole barrier 0.04 eV, dipole +2.83 eV and work of separation 2.48 J/m², with a bare ionisation energy of 2.56 eV for CaAgP and Pd–P nearest across (its joined cell's furthest atom, of Pd, moved 1.21 Å; less sure, for charge in r²SCAN's own bands and a rearranged joined cell)", "another pair of endings ties with the first, in this ranking or in the potential's alone, so its values could have come first"], "bonding": "shortest distance across 2.31 Å (Pd–P, the film's atom first); contacts within 1.17 times their covalent radii and 0.7 Å of both atoms' shortest: Pd–P 10.3 per nm² at 2.31–2.43 Å, Pd–Ag 13.7 per nm² at 2.56–3.03 Å, Pd–Ca 12.0 per nm² at 2.70–3.25 Å", "structure": {"cell_A": [[4.173, 7.004, 0.0], [-4.173, 7.004, 0.0], [0.0, 0.0, 50.4]], "symbols": "Ca Ag P Ag P Ca Ca P Ag Ca Ag P Ag P Ca Ca P Ag Ca Ag P Ag P Ca Ca P Ag Ca Ag P Ag P Ca Ca P Ag Ca Ag P Ag P Ca Ca P Ag Ca Ag P Ag P Ca Ca P Ag Ca Ag P Ag P Ca Ca P Ag Ca Ag P Ag P Ca Ca P Ag Pd Pd Pd Pd Pd Pd Pd Pd Pd Pd Pd Pd Pd Pd Pd Pd Pd Pd Pd Pd Pd Pd Pd Pd Pd Pd Pd Pd Pd Pd Pd Pd Pd Pd Pd Pd Pd Pd Pd Pd Pd Pd Pd Pd Pd Pd Pd Pd Pd Pd Pd Pd Pd Pd", "substrate_atoms": 72, "positions_from_the_learned_potential_A": [[-0.0, 2.83, 7.37], [2.09, 5.46, 7.51], [0.0, 7.02, 7.36], [-2.09, 7.92, 8.83], [-2.09, 10.5, 9.24], [-0.0, 5.59, 9.84], [-0.0, 2.03, 10.87], [2.09, 7.0, 11.38], [2.09, 4.38, 11.85], [-0.0, 6.39, 13.37], [-2.09, 8.75, 13.37], [0.0, 3.5, 13.37], [2.09, 4.38, 14.89], [-2.09, 7.0, 15.39], [0.0, 2.06, 15.87], [-0.0, 5.56, 16.93], [-2.09, 10.51, 17.42], [-2.09, 7.88, 17.91], [-0.0, 2.89, 19.44], [2.09, 5.25, 19.44], [0.0, 7.0, 19.44], [-2.09, 7.88, 20.96], [2.09, 3.5, 21.46], [-0.0, 5.56, 21.94], [0.0, 2.06, 23.0], [2.09, 7.0, 23.48], [2.09, 4.38, 23.98], [-0.0, 6.39, 25.49], [-2.09, 8.78, 25.48], [0.0, 3.52, 25.51], [2.07, 4.37, 27.09], [-2.09, 6.97, 27.4], [0.0, 2.17, 28.02], [0.0, 5.69, 29.34], [-1.98, 10.49, 29.82], [-2.25, 7.8, 29.66], [-0.0, 9.83, 7.37], [-2.08, 5.46, 7.51], [0.0, 0.02, 7.36], [2.08, 7.92, 8.83], [2.09, 10.5, 9.24], [-0.0, 12.6, 9.84], [-0.0, 9.03, 10.87], [-2.09, 7.0, 11.38], [-2.09, 4.38, 11.85], [-0.0, 13.4, 13.37], [2.09, 8.75, 13.37], [0.0, 10.51, 13.37], [-2.09, 4.38, 14.89], [2.09, 7.0, 15.39], [-0.0, 9.06, 15.87], [-0.0, 12.56, 16.93], [2.09, 10.51, 17.42], [2.09, 7.88, 17.91], [-0.0, 9.89, 19.44], [-2.09, 5.25, 19.44], [0.0, 14.01, 19.44], [2.09, 7.88, 20.96], [-2.09, 3.5, 21.46], [-0.0, 12.56, 21.94], [0.0, 9.06, 23.0], [-2.09, 7.0, 23.48], [-2.09, 4.38, 23.98], [0.0, 13.41, 25.48], [2.09, 8.78, 25.48], [0.0, 10.54, 25.52], [-2.07, 4.37, 27.09], [2.09, 6.98, 27.4], [0.0, 9.02, 27.93], [-0.0, 12.55, 29.12], [1.98, 10.49, 29.82], [2.25, 7.8, 29.66], [1.39, 5.72, 43.04], [1.39, 4.16, 40.77], [1.39, 2.59, 38.53], [1.41, 5.65, 36.31], [1.42, 4.05, 34.05], [0.0, 4.77, 31.84], [-1.39, 10.39, 43.04], [-1.39, 8.83, 40.77], [-1.39, 7.25, 38.53], [-1.38, 10.32, 36.27], [-1.37, 8.75, 34.04], [1.39, 2.46, 31.74], [0.0, 8.06, 43.04], [-0.0, 6.49, 40.77], [-0.0, 4.92, 38.53], [-0.0, 7.99, 36.31], [0.0, 6.36, 34.14], [-1.31, 7.14, 31.94], [2.78, 8.06, 43.04], [2.78, 6.49, 40.77], [2.78, 4.92, 38.53], [2.78, 7.99, 36.28], [2.81, 6.37, 34.01], [1.32, 7.14, 31.94], [0.0, 12.73, 43.04], [-0.0, 11.16, 40.77], [-0.0, 9.59, 38.53], [-0.0, 12.65, 36.26], [0.0, 11.05, 33.89], [2.75, 4.86, 31.61], [1.39, 10.39, 43.04], [1.39, 8.83, 40.77], [1.39, 7.25, 38.53], [1.38, 10.32, 36.27], [1.37, 8.75, 34.04], [0.0, 9.45, 30.8], [0.0, 3.39, 43.04], [-0.0, 1.82, 40.77], [-0.0, 0.25, 38.53], [-0.0, 3.32, 36.28], [0.0, 1.72, 34.0], [-1.39, 2.46, 31.74], [-2.78, 8.06, 43.04], [-2.78, 6.49, 40.77], [-2.78, 4.92, 38.53], [-2.79, 7.99, 36.28], [-2.81, 6.37, 34.01], [0.0, 0.14, 31.66], [-1.39, 5.72, 43.04], [-1.39, 4.16, 40.77], [-1.39, 2.59, 38.53], [-1.41, 5.65, 36.31], [-1.42, 4.05, 34.05], [-2.75, 4.86, 31.61]], "relaxed_positions_A": [[-0.0, 2.83, 7.37], [2.09, 5.46, 7.51], [0.0, 7.02, 7.36], [-2.09, 7.92, 8.83], [-2.09, 10.5, 9.24], [-0.0, 5.59, 9.84], [-0.0, 2.03, 10.87], [2.09, 7.0, 11.38], [2.09, 4.38, 11.85], [0.0, 6.39, 13.37], [-2.09, 8.75, 13.37], [0.0, 3.5, 13.37], [2.09, 4.38, 14.89], [-2.09, 7.0, 15.39], [0.0, 2.06, 15.87], [0.0, 5.56, 16.93], [-2.09, 10.51, 17.42], [-2.09, 7.88, 17.91], [0.0, 2.89, 19.44], [2.09, 5.25, 19.44], [0.0, 7.0, 19.44], [-2.09, 7.88, 20.96], [2.09, 3.5, 21.46], [0.0, 5.56, 21.94], [0.0, 2.06, 23.0], [2.09, 7.0, 23.48], [2.09, 4.38, 23.98], [0.0, 6.38, 25.51], [-2.1, 8.77, 25.48], [0.0, 3.51, 25.52], [2.07, 4.4, 27.08], [-2.09, 6.99, 27.41], [0.0, 2.18, 28.06], [-0.0, 5.73, 29.37], [-1.99, 10.49, 29.84], [-2.25, 7.8, 29.69], [-0.0, 9.83, 7.37], [-2.08, 5.46, 7.51], [0.0, 0.02, 7.36], [2.08, 7.92, 8.83], [2.09, 10.5, 9.24], [-0.0, 12.6, 9.84], [-0.0, 9.03, 10.87], [-2.09, 7.0, 11.38], [-2.09, 4.38, 11.85], [0.0, 13.4, 13.37], [2.09, 8.75, 13.37], [0.0, 10.51, 13.37], [-2.09, 4.38, 14.89], [2.09, 7.0, 15.39], [0.0, 9.06, 15.87], [0.0, 12.56, 16.93], [2.09, 10.51, 17.42], [2.09, 7.88, 17.91], [0.0, 9.89, 19.44], [-2.09, 5.25, 19.44], [0.0, 14.01, 19.44], [2.09, 7.88, 20.96], [-2.09, 3.5, 21.46], [0.0, 12.56, 21.94], [0.0, 9.06, 23.0], [-2.09, 7.0, 23.48], [-2.09, 4.38, 23.98], [0.0, 13.4, 25.49], [2.1, 8.77, 25.48], [0.0, 10.52, 25.52], [-2.07, 4.4, 27.08], [2.09, 6.99, 27.41], [0.0, 9.03, 27.95], [0.0, 12.57, 29.15], [1.99, 10.49, 29.84], [2.25, 7.8, 29.69], [1.39, 5.72, 43.08], [1.39, 4.16, 40.81], [1.39, 2.59, 38.57], [1.41, 5.63, 36.34], [1.42, 4.04, 34.08], [0.0, 4.77, 31.89], [-1.39, 10.39, 43.08], [-1.39, 8.83, 40.81], [-1.39, 7.25, 38.57], [-1.38, 10.3, 36.3], [-1.37, 8.74, 34.06], [1.4, 2.47, 31.76], [0.0, 8.06, 43.08], [0.0, 6.49, 40.81], [0.0, 4.92, 38.57], [0.0, 7.97, 36.34], [0.0, 6.35, 34.18], [-1.3, 7.15, 31.98], [2.79, 8.06, 43.08], [2.78, 6.49, 40.81], [2.78, 4.92, 38.57], [2.79, 7.97, 36.31], [2.81, 6.36, 34.03], [1.31, 7.15, 31.98], [0.0, 12.73, 43.08], [0.0, 11.16, 40.81], [0.0, 9.59, 38.57], [0.0, 12.62, 36.28], [0.0, 11.03, 33.9], [2.74, 4.88, 31.62], [1.39, 10.39, 43.08], [1.39, 8.83, 40.81], [1.39, 7.25, 38.57], [1.38, 10.3, 36.3], [1.37, 8.74, 34.06], [0.0, 9.5, 30.81], [0.0, 3.39, 43.08], [0.0, 1.82, 40.81], [0.0, 0.25, 38.57], [0.0, 3.29, 36.32], [0.0, 1.72, 34.02], [-1.4, 2.47, 31.76], [-2.78, 8.06, 43.08], [-2.78, 6.49, 40.81], [-2.78, 4.92, 38.57], [-2.79, 7.97, 36.31], [-2.81, 6.36, 34.03], [0.0, 0.15, 31.68], [-1.39, 5.72, 43.08], [-1.39, 4.16, 40.81], [-1.39, 2.59, 38.57], [-1.41, 5.63, 36.34], [-1.42, 4.04, 34.08], [-2.74, 4.88, 31.62]], "largest_force_eV_per_A": 0.015}, "notes_on_the_results": {"warnings": ["The Fermi level has reached r²SCAN's own conduction band, whose carriers hold it back, so the barriers are less sure. The edges are read just behind the relaxed atoms."]}, "run_times": ["structure search with the learned potential PET-MAD and D3 (126 atoms): 297 s on 16 vCPUs (AMD EPYC).", "r²SCAN+rVV10 potentials and edges of a bulk crystal in our DFT code (9 atoms): 7 s on 16 vCPUs (AMD EPYC).", "HSE06 band edges of a bulk crystal in our DFT code (9 atoms): 9 s on 16 vCPUs (AMD EPYC).", "r²SCAN+rVV10 relaxation of a slab in our DFT code, 7 runs (54 to 126 atoms): 26 to 345 s each on 16 vCPUs (AMD EPYC).", "r²SCAN+rVV10 single point of a slab in our DFT code, 3 runs (126 atoms): 343 to 647 s each on 60 vCPUs (Intel Xeon).", "r²SCAN+rVV10 single point of a slab in our DFT code, 4 runs (54 to 72 atoms): 153 to 220 s each on 16 vCPUs (AMD EPYC)."]}